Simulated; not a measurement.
{"material": "Pna2₁ MgGeN₂(010) on Pnna BiNbO₄(010)", "family": "junctions of semiconductors and insulators", "design": {"substrate": "BiNbO4", "film": "MgGeN2", "fit": 1}, "method": "One abrupt interface between two stoichiometric slabs in vacuum, at 0 K, with the film strained to the substrate. Indices are on the axes of each space group's standard setting. Each crystal was relaxed beforehand in r²SCAN+rVV10 in VASP. The learned potential PET-MAD ranked its faces and endings, and with D3 chose the arrangement, and but for magnetic metals and some other magnets set the film's thinning and inner displacements and each slab's far face, which DFT holds as they are. r²SCAN+rVV10 in our DFT code (PAW, 480 eV, dipole correction) relaxed up to 6 Å on each side of the interface, and the same atoms of each slab alone, for up to three pairs of endings. The values are those of the pair with the highest work of separation less the cost of its two cuts, which is the potential's less what the bare slabs gain in DFT. Band edges are those of the unstrained bulk crystals in HSE06, plus any spin–orbit shift from r²SCAN in VASP, lined up by the atoms' potentials in each slab's middle, and followed to the interface along any field there.", "check_against_measurements": {"summary": "The valence offsets were compared with published measurements on 103 pairs, whatever face was measured, and the conduction offsets on 40, many of them derived from measured gaps. They were 0.91 and 0.93 eV off (root mean square). Half of the valence offsets were within 0.38 eV, but 19 missed by over 1 eV, and the worst by 3.9 eV. Sorted afterwards, those with a face that is said to be made neutral by a partly filled plane, or with a warning of a field, did no better than predicting no change, and those with a gap of over 6 eV were about 1.2 eV off. The work and the dipole are unchecked. About a fifth of the library was added after this comparison: most of its magnets, ordered alloys and semimetals, every crystal of over 24 atoms, and those with Pr, Nd or a noble gas.", "properties": {"valence offset": {"bar": "missed, with a mean error in a change of 0.92 eV, against a bar of 0.35 and 1.76 for predicting no change", "least_change_taken_as_resolved": "0.95 eV"}, "conduction offset": {"bar": "missed, with a mean error in a change of 0.70 eV, against a bar of 0.35 and 1.42 for predicting no change", "least_change_taken_as_resolved": "0.95 eV"}}}, "warnings": ["Nothing tests how far the two crystals would react in time, or whether this interface could be grown. Other faces, endings or oxygen contents can give very different values."], "caution": "Some of these results are doubtful; see the notes after them.", "substrate": {"formula": "BiNbO4", "space_group": "Pnna", "lattice_lengths_A": [5.681, 11.672, 4.98], "face": "(010)", "cells_in_the_ending": 1, "outer_planes_before_relaxing": "Bi, O₂ at 1.2 Å, O₂ at 2.2 Å, Nb₂ at 2.9 Å (the cut goes through a plane of Bi₂, and leaves it partly filled, with Bi)", "on_the_relaxed_bare_face": "each element's outermost atom lies at a depth of 0.0 Å for Bi, 0.5 Å for O and 2.1 Å for Nb", "hse06_gap_eV": 4.14, "r2scan_rvv10_gap_without_spin_orbit_coupling_eV": 3.42, "spin_orbit_coupling_included": true, "bare_ionisation_energy_eV": 5.98, "bare_electron_affinity_eV": 1.84}, "film": {"formula": "MgGeN2", "space_group": "Pna2_1", "lattice_lengths_A": [5.491, 6.593, 5.162], "face": "(010)", "cells_in_the_ending": 1, "outer_planes_before_relaxing": "MgGeN₂, MgGeN₂ at 1.8 Å", "on_the_relaxed_bare_face": "each element's outermost atom lies at a depth of 0.0 Å for N, 0.1 Å for Mg and 0.4 Å for Ge", "note": "The lattice lengths are the unstrained crystal's, and the bare levels the strained film's.", "hse06_gap_eV": 4.17, "r2scan_rvv10_gap_without_spin_orbit_coupling_eV": 3.33, "spin_orbit_coupling_included": true, "bare_ionisation_energy_eV": 6.51, "bare_electron_affinity_eV": 2.34}, "fit": "1 cell of MgGeN₂(010) on 1 of BiNbO₄(010), with [001] along [001], in 28.3 Å² and 96 atoms; the film is strained by +3.5% and −3.5% in the plane and −0.1% along its normal", "values": {"valence_offset_eV": 1.21, "conduction_offset_eV": 1.23, "work_of_separation_J_per_m2": 1.28, "shortest_distance_across_A": 1.92, "interface_dipole_eV": 1.73, "alignment": "staggered (type II), with the lower conduction edge in BiNbO₄ and the higher valence edge in MgGeN₂"}, "standard_errors": {}, "definitions": {"valence_offset_eV": "The film's valence edge less the substrate's.", "conduction_offset_eV": "The film's conduction edge less the substrate's.", "work_of_separation_J_per_m2": "The energy to part the interface into two relaxed slabs, with the film still strained.", "shortest_distance_across_A": "The shortest distance between an atom of the substrate and one of the film.", "interface_dipole_eV": "How far joining raises the film's levels against the substrate's, from where a common vacuum level puts them."}, "search": ["the learned potential PET-MAD, with D3's dispersion, relaxed 64 placings of 2 pairs of endings, and has a work of separation of 1.34 J/m² for this one", "BiNbO₄ ends, before relaxing and in one cell of its face, in Bi, O₂ at 1.2 Å, O₂ at 2.2 Å, Nb₂ at 2.9 Å (the cut goes through a plane of Bi₂, and leaves it partly filled, with Bi)", "MgGeN₂ ends, before relaxing and in one cell of its face, in MgGeN₂, MgGeN₂ at 1.8 Å"], "other_endings": ["in the same DFT with MgGeN₂ ending in another arrangement of the same planes, which ranks 0.15 J/m² behind: valence offset +1.74 eV, conduction offset +1.77 eV, dipole +2.26 eV and work of separation 1.32 J/m², with a bare ionisation energy of 6.50 eV for MgGeN₂ and Ge–O nearest across (its joined cell's furthest atom, of Bi, moved 0.99 Å)"], "bonding": "shortest distance across 1.92 Å (Ge–O, the film's atom first); contacts within 1.17 times their covalent radii and 0.7 Å of both atoms' shortest: Ge–O 3.5 per nm² at 1.92 Å, Mg–O 3.5 per nm² at 2.05 Å, N–Bi 3.5 per nm² at 2.14 Å", "structure": {"cell_A": [[4.98, 0.0, 0.0], [0.0, 5.681, 0.0], [0.0, 0.0, 56.0]], "symbols": "Bi O O O O Nb Nb O O O O Bi Bi O O O O Nb Nb O O O O Bi Bi O O O O Nb Nb O O O O Bi Bi O O O O Nb Nb O O O O Bi N Ge Mg N N Mg Ge N N Ge Mg N N Mg Ge N N Ge Mg N N Mg Ge N N Ge Mg N N Mg Ge N N Ge Mg N N Mg Ge N N Ge Mg N N Mg Ge N", "substrate_atoms": 48, "positions_from_the_learned_potential_A": [[3.58, 4.16, 7.07], [0.29, 5.04, 7.79], [4.37, 2.34, 7.64], [2.46, 0.7, 8.85], [2.59, 3.71, 8.86], [3.71, 1.89, 9.41], [1.11, 4.85, 9.53], [4.96, 0.7, 10.19], [0.07, 3.49, 10.17], [2.04, 5.19, 11.28], [2.89, 2.36, 11.18], [3.61, 4.26, 12.38], [1.37, 1.42, 12.38], [2.91, 0.47, 13.53], [2.07, 3.31, 13.53], [4.96, 4.88, 14.62], [0.02, 2.04, 14.62], [1.24, 3.7, 15.29], [3.73, 0.86, 15.29], [2.51, 4.88, 15.96], [2.47, 2.04, 15.96], [4.56, 0.47, 17.06], [0.42, 3.31, 17.06], [3.86, 4.26, 18.21], [1.12, 1.42, 18.21], [0.42, 5.21, 19.37], [4.56, 2.37, 19.37], [2.47, 0.8, 20.46], [2.51, 3.64, 20.46], [3.73, 1.98, 21.13], [1.24, 4.82, 21.13], [0.02, 0.8, 21.8], [4.96, 3.64, 21.8], [2.07, 5.21, 22.89], [2.91, 2.37, 22.89], [3.61, 4.26, 24.05], [1.37, 1.42, 24.05], [3.07, 0.57, 25.1], [1.93, 3.44, 25.15], [4.67, 4.52, 26.46], [0.4, 1.69, 26.55], [1.22, 3.58, 27.03], [3.79, 0.75, 26.93], [2.17, 5.14, 27.46], [2.82, 2.24, 27.32], [4.21, 0.41, 28.86], [0.9, 3.26, 28.99], [1.35, 0.87, 29.09], [1.05, 2.46, 48.93], [1.61, 0.87, 48.49], [4.01, 2.48, 48.79], [3.35, 0.53, 48.67], [0.86, 5.46, 47.26], [1.47, 3.52, 47.22], [4.0, 5.41, 47.15], [3.55, 3.59, 47.05], [3.54, 0.75, 45.63], [4.02, 2.58, 45.53], [1.45, 0.65, 45.45], [0.88, 2.64, 45.41], [3.37, 3.34, 43.99], [3.95, 5.33, 43.89], [1.53, 3.4, 43.86], [1.05, 5.22, 43.75], [1.05, 2.38, 42.34], [1.53, 0.56, 42.24], [3.95, 2.49, 42.2], [3.37, 0.5, 42.11], [0.88, 5.48, 40.69], [1.46, 3.49, 40.6], [4.01, 5.42, 40.56], [3.54, 3.59, 40.46], [3.53, 0.75, 39.05], [4.01, 2.57, 38.94], [1.46, 0.65, 38.91], [0.88, 2.64, 38.82], [3.37, 3.34, 37.4], [3.95, 5.33, 37.3], [1.53, 3.4, 37.27], [1.05, 5.22, 37.16], [1.05, 2.38, 35.75], [1.53, 0.56, 35.65], [3.95, 2.49, 35.61], [3.36, 0.49, 35.52], [0.87, 5.46, 34.14], [1.44, 3.48, 33.98], [4.01, 5.4, 33.97], [3.54, 3.58, 33.85], [3.54, 0.75, 32.47], [3.98, 2.57, 32.3], [1.49, 0.71, 32.45], [0.84, 2.62, 32.14], [3.32, 3.32, 30.78], [3.98, 5.27, 30.7], [1.55, 3.59, 30.74], [1.08, 5.31, 30.85]], "relaxed_positions_A": [[3.58, 4.16, 7.07], [0.29, 5.04, 7.79], [4.37, 2.34, 7.64], [2.46, 0.7, 8.85], [2.59, 3.71, 8.86], [3.71, 1.89, 9.41], [1.11, 4.85, 9.53], [4.96, 0.7, 10.19], [0.07, 3.49, 10.17], [2.04, 5.19, 11.28], [2.89, 2.36, 11.18], [3.61, 4.26, 12.38], [1.37, 1.42, 12.38], [2.91, 0.47, 13.53], [2.07, 3.31, 13.53], [4.96, 4.88, 14.62], [0.02, 2.04, 14.62], [1.24, 3.7, 15.29], [3.73, 0.86, 15.29], [2.51, 4.88, 15.96], [2.47, 2.04, 15.96], [4.56, 0.47, 17.06], [0.42, 3.31, 17.06], [3.86, 4.26, 18.21], [1.12, 1.42, 18.21], [0.42, 5.21, 19.37], [4.56, 2.37, 19.37], [2.47, 0.8, 20.46], [2.51, 3.64, 20.46], [3.73, 1.98, 21.13], [1.24, 4.82, 21.13], [0.02, 0.8, 21.8], [4.96, 3.64, 21.8], [2.07, 5.21, 22.89], [2.91, 2.37, 22.89], [3.61, 4.26, 24.05], [1.37, 1.42, 24.05], [3.07, 0.56, 25.09], [1.93, 3.43, 25.14], [4.68, 4.52, 26.45], [0.39, 1.69, 26.53], [1.22, 3.57, 27.03], [3.8, 0.74, 26.92], [2.17, 5.14, 27.46], [2.82, 2.23, 27.31], [4.22, 0.39, 28.85], [0.9, 3.24, 28.96], [1.35, 0.84, 29.11], [1.04, 2.42, 48.95], [1.6, 0.83, 48.51], [4.0, 2.44, 48.8], [3.34, 0.5, 48.68], [0.85, 5.43, 47.27], [1.46, 3.49, 47.24], [3.99, 5.37, 47.16], [3.55, 3.55, 47.06], [3.53, 0.72, 45.64], [4.01, 2.54, 45.54], [1.44, 0.62, 45.46], [0.88, 2.61, 45.42], [3.37, 3.3, 44.0], [3.94, 5.29, 43.9], [1.52, 3.36, 43.87], [1.04, 5.19, 43.76], [1.04, 2.35, 42.35], [1.52, 0.52, 42.25], [3.94, 2.45, 42.21], [3.37, 0.46, 42.12], [0.87, 5.44, 40.7], [1.45, 3.45, 40.61], [4.01, 5.38, 40.57], [3.53, 3.56, 40.47], [3.53, 0.72, 39.06], [4.01, 2.54, 38.96], [1.45, 0.61, 38.92], [0.87, 2.6, 38.83], [3.37, 3.3, 37.41], [3.94, 5.29, 37.32], [1.52, 3.36, 37.28], [1.04, 5.19, 37.17], [1.04, 2.35, 35.77], [1.52, 0.52, 35.66], [3.94, 2.45, 35.63], [3.36, 0.46, 35.52], [0.87, 5.42, 34.14], [1.44, 3.45, 33.99], [4.01, 5.37, 33.98], [3.54, 3.54, 33.86], [3.55, 0.71, 32.47], [3.98, 2.53, 32.3], [1.49, 0.67, 32.45], [0.84, 2.59, 32.13], [3.33, 3.29, 30.77], [3.99, 5.24, 30.7], [1.55, 3.55, 30.74], [1.08, 5.28, 30.83]], "largest_force_eV_per_A": 0.071}, "notes_on_the_results": {"known_limit": "BiNbO₄'s gap here, which adds spin–orbit shifts from r²SCAN in VASP to HSE06's edges at a set of k-points, is probably wider than HSE06's own. ", "warnings": ["BiNbO₄'s bare levels, and so the dipole, are those of its partly filled plane, and may be far from a real surface's. So may the line-up, where the crystals hardly bond."]}, "run_times": ["structure search with the learned potential PET-MAD and D3 (96 atoms): 223 s on 16 vCPUs (AMD EPYC).", "r²SCAN+rVV10 potentials and edges of a bulk crystal in our DFT code, 2 runs (16 to 24 atoms): 6 to 9 s each on 16 vCPUs (AMD EPYC).", "HSE06 band edges of a bulk crystal in our DFT code (24 atoms): 8 s on 60 vCPUs (AMD EPYC).", "HSE06 band edges of a bulk crystal in our DFT code (16 atoms): 14 s on 16 vCPUs (AMD EPYC).", "r²SCAN+rVV10 relaxation of a slab in our DFT code, 5 runs (48 to 96 atoms): 54 to 586 s each on 16 vCPUs (Intel Xeon).", "r²SCAN+rVV10 single point of a slab in our DFT code, 5 runs (48 to 96 atoms): 22 to 153 s each on 16 vCPUs (Intel Xeon)."]}